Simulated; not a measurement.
{"series": "Paramagnetic pairs with C on a site of Si in β-Si₃N₄, at the charge -2", "what_changes": "its partner (a small v is a vacancy)", "about": "These values are gathered from the members' own records, and the series may have further members that aren't given here. A pair of members is compared in the methods that have both. The methods disagree on it if two put it in opposite orders, each by more than any stated margin, and it's otherwise too close to tell if one is within that margin. Signs are counted likewise. A percentage is null where the mean size is within the margin. Agreement between methods doesn't show that they're right.", "quantities": [{"quantity": "the principal hyperfine coupling of ¹⁴N, for the shell and along the axis where it's largest in HSE06, in MHz", "methods_and_checks": ["These are calculated by DFT in VASP, in HSE06, a dielectric-dependent PBE0, r²SCAN and PBEsol, all at HSE06's static structure, with no spin–orbit coupling. Even in the hybrids, a small isotropic part can be off by tens of per cent or more for that reason, as each record's tests on radicals show. Each cell has one k-point. For the same spin density a coupling goes as 1/S. Against measured couplings, HSE06's median error in size was 7% for nuclei other than transition-metal guests' own, which passed our check, and 39% for those, which missed it: d³ and d⁵ ions were too small, and the d⁷ and d⁸ ions of Co, Ni and Cu too large."], "members": [{"member": "O_N, S = 1/2", "note": "on site 2 of N's 2 kinds (3 Si at a mean 1.74 Å in the crystal)", "HSE06": -7.03, "DD-PBE0": -7.12, "r²SCAN": -2.62, "PBEsol": -8.08}, {"member": "v_N, S = 1/2", "note": "on site 2 of N's 2 kinds (3 Si at a mean 1.74 Å in the crystal)", "HSE06": 10.6, "DD-PBE0": 10.6, "r²SCAN": 11.9, "PBEsol": 10.7}], "agreement": {"margin": 1.0, "all methods": {"on_each_member's_sign": {"agree": 2, "disagree": 0}, "on_each_pair's_order": {"agree": 1, "disagree": 0}}, "DD-PBE0 against HSE06": {"on_each_member's_sign": {"agree": 2, "disagree": 0}, "on_each_pair's_order": {"agree": 1, "disagree": 0}, "mean_difference": -0.045, "mean_absolute_difference_as_percent_of_the_mean_size": 0.5, "mean_absolute_difference_in_changes_between_members_as_percent_of_their_mean_size": 0.5}, "r²SCAN against HSE06": {"on_each_member's_sign": {"agree": 2, "disagree": 0}, "on_each_pair's_order": {"agree": 1, "disagree": 0}, "mean_difference": 2.86, "mean_absolute_difference_as_percent_of_the_mean_size": 32.4, "mean_absolute_difference_in_changes_between_members_as_percent_of_their_mean_size": 17.6}, "PBEsol against HSE06": {"on_each_member's_sign": {"agree": 2, "disagree": 0}, "on_each_pair's_order": {"agree": 1, "disagree": 0}, "mean_difference": -0.475, "mean_absolute_difference_as_percent_of_the_mean_size": 6.5, "mean_absolute_difference_in_changes_between_members_as_percent_of_their_mean_size": 6.5}}}, {"quantity": "the principal hyperfine coupling of ²⁹Si, for the shell and along the axis where it's largest in HSE06, in MHz", "methods_and_checks": ["These are calculated by DFT in VASP, in HSE06, a dielectric-dependent PBE0, r²SCAN and PBEsol, all at HSE06's static structure, with no spin–orbit coupling. Even in the hybrids, a small isotropic part can be off by tens of per cent or more for that reason, as each record's tests on radicals show. Each cell has one k-point. For the same spin density a coupling goes as 1/S. Against measured couplings, HSE06's median error in size was 7% for nuclei other than transition-metal guests' own, which passed our check, and 39% for those, which missed it: d³ and d⁵ ions were too small, and the d⁷ and d⁸ ions of Co, Ni and Cu too large."], "members": [{"member": "O_N, S = 1/2", "note": "on site 2 of N's 2 kinds (3 Si at a mean 1.74 Å in the crystal)", "HSE06": -70.7, "DD-PBE0": -70.8, "r²SCAN": -74.2, "PBEsol": -73.0}, {"member": "v_N, S = 1/2", "note": "on site 2 of N's 2 kinds (3 Si at a mean 1.74 Å in the crystal)", "HSE06": -66.0, "DD-PBE0": -66.1, "r²SCAN": -69.4, "PBEsol": -68.4}], "agreement": {"margin": 1.0, "all methods": {"on_each_member's_sign": {"agree": 2, "disagree": 0}, "on_each_pair's_order": {"agree": 1, "disagree": 0}}, "DD-PBE0 against HSE06": {"on_each_member's_sign": {"agree": 2, "disagree": 0}, "on_each_pair's_order": {"agree": 1, "disagree": 0}, "mean_difference": -0.1, "mean_absolute_difference_as_percent_of_the_mean_size": 0.1, "mean_absolute_difference_in_changes_between_members_as_percent_of_their_mean_size": 0.0}, "r²SCAN against HSE06": {"on_each_member's_sign": {"agree": 2, "disagree": 0}, "on_each_pair's_order": {"agree": 1, "disagree": 0}, "mean_difference": -3.45, "mean_absolute_difference_as_percent_of_the_mean_size": 5.0, "mean_absolute_difference_in_changes_between_members_as_percent_of_their_mean_size": 2.1}, "PBEsol against HSE06": {"on_each_member's_sign": {"agree": 2, "disagree": 0}, "on_each_pair's_order": {"agree": 1, "disagree": 0}, "mean_difference": -2.35, "mean_absolute_difference_as_percent_of_the_mean_size": 3.4, "mean_absolute_difference_in_changes_between_members_as_percent_of_their_mean_size": 2.1}}}]}